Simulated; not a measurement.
{"property": "how strain changes a point defect's energies", "host": "β-Ga2O3", "formula": "Ga2O3", "defect": "Zn on a site of Ga paired with a vacancy of O", "symbol": "Zn_Ga–v_O", "method": "Plane-wave PAW DFT, in a supercell of 170 sites with one k-point away from Γ, Gaussian smearing of 0.01 eV and no symmetry, at 0 K and without vibrations, dispersion or spin–orbit coupling. Each charge starts from its own lowest site, structure and spin, which a search of many sites, rebonded shapes and random moves had found in r²SCAN and HSE06, without strain and with an older build. HSE06 relaxed the atoms to 0.005 eV/Å without strain, and to 0.01 at each strain of the series. DD-r²SCAN and r²SCAN each moved the atoms again, without strain. Each method has its own lattice and elastic constants, and its cutoff's middle is 510 eV in HSE06, 570 eV in DD-r²SCAN and 570 eV in r²SCAN. DD-r²SCAN is a dielectric-dependent global hybrid on r²SCAN, whose 26.5% of exact exchange is the inverse of r²SCAN's optical permittivity. G₀W₀ gives only the slope of the host's gap, on r²SCAN's orbitals and lattice and among 4×2×2 k-points, and warned that its gap or screening isn't converged. Each relaxed cell was searched for lower electronic states. A strained one starts from the unstrained structure and magnetic order, so another form may come lower under strain. Dipoles come from the stress less the perfect supercell's, averaged over the defect's own symmetry. Charged formation energies have Kumagai and Oba's correction, with r²SCAN's static permittivity and its slope in the strain. Their dipoles take the band edge's own slope, in place of the program's estimated offset.", "known_error": "Against measurements, and as a share of their mean size, HSE06 missed the volumes of 12 dopants in Si, Ge, GaAs and diamond by 20% on average, the pressure shifts of 16 levels in Si, Ge, GaAs and InP by 19%, and the traceless dipoles of 6 defects in Si and diamond by 26%, with every clear sign right. Most of those levels' shifts are largely the band's own. No other host was checked, and so no oxide or nitride.", "definitions": "Strain and stress are positive in tension. The conventional cell's a lies along x and its b in the plane of x and y, and tensors are listed as xx, yy, zz, yz, xz and xy. The elastic dipole is minus the formation energy's slope in the strain, with the atoms' chemical potentials fixed. The relaxation volume is that energy's slope in the pressure, where 1 Å³ is 6.24 meV/GPa. It's the crystal's change of volume at a fixed number of sites. An atom's listed neighbours are only its nearest, and may leave out bonds that are over about a tenth longer. So these volumes and the series leave out the new site that a vacancy's atom may take elsewhere, which its formation volume and enthalpy would include. A charged defect's values depend on where its electrons go, and have the Fermi level tied to the valence band's top unless they name the conduction band. Where a strain splits either edge, dipoles and slopes take its mean, while the series takes the highest valence state and the lowest conduction one. Under biaxial strain the crystal is a film on the named plane with a free face, and under uniaxial stress a bar along the named direction with free sides, both by linear elasticity. The values hold only for the printed form and its copies under the host's symmetry. Any form on an unlike site or along an unlike bond wasn't strained, though it can lie close in energy and have slopes of the other sign.", "notes": [], "host_crystal": {"space_group": "C2/m", "a_b_c_Å": {"HSE06": [12.279, 3.042, 5.808], "DD-r²SCAN": [12.163, 3.017, 5.77], "r²SCAN": [12.256, 3.04, 5.809]}, "β_in_HSE06_degrees": 103.8, "volume_per_atom_Å3": {"HSE06": 10.53, "DD-r²SCAN": 10.28, "r²SCAN": 10.51}, "bulk_modulus_GPa": {"HSE06": 181, "DD-r²SCAN": 197, "r²SCAN": 181}, "elastic_constants_in_HSE06_GPa": {"C11": 246, "C12": 127, "C13": 135, "C15": -19, "C22": 357, "C23": 81, "C25": 14, "C33": 358, "C35": 8, "C44": 52, "C46": 18, "C55": 76, "C66": 99}, "band_gap_eV": {"HSE06": 4.19, "DD-r²SCAN": 5.74, "r²SCAN": 3.02}, "gap_under_pressure_meV_per_GPa": {"HSE06": 46.3, "DD-r²SCAN": 44.7, "r²SCAN": 45.0, "G₀W₀": 53.8}, "dipole_to_add_per_unit_charge_for_the_conduction_band_in_HSE06_eV": [8.4, 7.8, 9.0, 0.0, -0.6, 0.0]}, "states": [{"charge": 1, "net_spin_μB": 0, "structure_in_HSE06": {"point_group_within_0.1_Å": "m", "in_words": "One Zn has 3 O at 1.84 to 1.86 Å, and lies 0.59 Å from a site of Ga, which in the perfect crystal has 4 neighbours at a mean 1.84 Å. A site of O, which in the perfect crystal has 3 neighbours at a mean 1.91 Å, is empty, with 2 Ga at 2.24 Å and 1 Zn at 2.43 Å from its middle. The host's other largest moves are Ga by 0.30 Å.", "nearest_atoms_Å": ["Zn 0.34 0.00 1.17", "O 1.20 -1.59 0.81", "O 1.20 1.59 0.82", "O -1.30 0.01 2.05", "Ga 0.10 -1.72 -2.54", "Ga 0.09 1.72 -2.54"]}, "Bader_charges_and_volumes_in_HSE06": "Zn +1.31 e and 12.0 Å³; the perfect host's Ga +2.01 e and 7.7 Å³; the perfect host's O -1.34 e and 12.4 Å³", "elastic_dipole_eV": {"HSE06": [1.9, 8.0, 6.6, 0.0, -0.7, 0.0], "DD-r²SCAN": [2.1, 8.4, 6.6, 0.0, -0.6, 0.0], "r²SCAN": [1.5, 7.4, 5.8, 0.0, -0.8, 0.0]}, "relaxation_volume_Å3": {"HSE06": 4.3, "DD-r²SCAN": 4.2, "r²SCAN": 3.8}, "relaxation_volume_with_the_Fermi_level_at_the_conduction_band_Å3": {"HSE06": 11.8, "DD-r²SCAN": 11.3, "r²SCAN": 11.0}, "slopes_of_the_formation_energy": {"meV_per_%_of_biaxial_strain": {"(0 0 1)": {"HSE06": -58, "DD-r²SCAN": -63, "r²SCAN": -51}}, "meV_per_%_of_strain_under_uniaxial_stress": {"[1 0 0]": {"HSE06": 28, "DD-r²SCAN": 26, "r²SCAN": 28}}}}, {"charge": -1, "net_spin_μB": 0, "structure_in_HSE06": {"point_group_within_0.1_Å": "m", "in_words": "One Zn has 5 O at 1.98 to 2.16 Å, and lies on a site of Ga, which in the perfect crystal has 6 neighbours at a mean 2.00 Å. A site of O, which in the perfect crystal has 3 neighbours at a mean 1.87 Å, is empty, with 2 Ga at 1.58 to 1.59 Å and 1 Zn at 2.05 Å from its middle.", "nearest_atoms_Å": ["Zn 1.01 0.00 0.15", "Ga -1.94 -1.26 -0.43", "Ga -1.94 1.26 -0.43", "O 1.26 1.57 -1.02", "O 1.26 -1.57 -1.02", "O 2.91 0.00 0.93", "O 0.76 -1.57 1.61", "O 0.76 1.57 1.61"]}, "Bader_charges_and_volumes_in_HSE06": "Zn +1.33 e and 9.6 Å³", "elastic_dipole_eV": {"HSE06": [3.0, -6.1, 2.2, 0.0, 0.4, 0.0], "DD-r²SCAN": [2.5, -6.7, 2.1, 0.0, 0.3, 0.0], "r²SCAN": [2.5, -6.4, 1.6, 0.0, 0.4, 0.0]}, "relaxation_volume_Å3": {"HSE06": 0.2, "DD-r²SCAN": -0.2, "r²SCAN": -0.3}, "relaxation_volume_with_the_Fermi_level_at_the_conduction_band_Å3": {"HSE06": -7.2, "DD-r²SCAN": -7.4, "r²SCAN": -7.5}, "slopes_of_the_formation_energy": {"meV_per_%_of_biaxial_strain": {"(0 0 1)": {"HSE06": 43, "DD-r²SCAN": 54, "r²SCAN": 49}}, "meV_per_%_of_strain_under_uniaxial_stress": {"[1 0 0]": {"HSE06": -43, "DD-r²SCAN": -39, "r²SCAN": -40}}}}], "levels": [{"transition": "(+1/-1)", "notes": ["These charges' lowest forms are different centres, on unlike sites, along unlike axes or with their parts exchanged. So this level and its shifts hold only if the defect can move from one to the other."], "above_the_valence_band_eV": {"HSE06": 3.17, "DD-r²SCAN": 3.86, "r²SCAN": 2.23}, "growth_of_its_distance_from_the_valence_band_meV_per_GPa": {"HSE06": -13, "DD-r²SCAN": -14, "r²SCAN": -13}, "growth_of_its_distance_from_the_conduction_band_meV_per_GPa": {"HSE06": 59, "DD-r²SCAN": 58, "r²SCAN": 58}}], "agreement_of_the_methods": "Each of the defect's volumes and slopes has 3 methods. Of the 9 that aren't close to zero, they agree on every sign, and their range is a median 7% of the largest size. They agree on the order of the charges' volumes.", "series_in_HSE06": {"hydrostatic_pressure": {"volume_change_%": [-1.5, 0.0, 1.5], "pressure_GPa": [2.8, 0.0, -2.63], "band_gap_eV": [4.316, 4.19, 4.065], "charge_+1": {"change_in_formation_energy_meV": [72, 0, -78], "the_same_at_the_conduction_band_meV": [198, 0, -203], "mean_distance_from_Zn_to_its_3_nearest_O_Å": [1.841, 1.849, 1.856], "mean_distance_from_an_empty_site_of_O_to_its_neighbours_Å": [2.281, 2.299, 2.316]}, "charge_-1": {"change_in_formation_energy_meV": [-3, 0, -10], "mean_distance_from_Zn_to_its_5_nearest_O_Å": [2.058, 2.066, 2.074], "mean_distance_from_an_empty_site_of_O_to_its_neighbours_Å": [1.717, 1.741, 1.766]}, "(+1/-1)_between_different_centres_above_the_valence_band_eV": [3.129, 3.166, 3.201]}, "biaxial_strain_on_(0 0 1)": {"strain_%": [-2.0, -1.0, 0.0, 1.0, 2.0], "stress_GPa": [-7.17, -3.62, 0.0, 3.62, 7.17], "volume_change_per_unit_strain": 1.39, "band_gap_eV": [4.386, 4.293, 4.19, 4.038, 3.861], "rise_of_the_valence_top_beyond_its_mean_slope_meV": [-2, -1, 0, 41, 98], "charge_+1": {"change_in_formation_energy_meV": [95, 53, 0, -24, -43], "the_same_at_the_conduction_band_meV": [291, 156, 0, -176, -373], "mean_distance_from_Zn_to_its_3_nearest_O_Å": [1.829, 1.838, 1.849, 1.86, 1.871], "mean_distance_from_an_empty_site_of_O_to_its_neighbours_Å": [2.306, 2.301, 2.299, 2.299, 2.299]}, "charge_-1": {"change_in_formation_energy_meV": [-117, -52, 0, -7, -49], "mean_distance_from_Zn_to_its_5_nearest_O_Å": [2.052, 2.058, 2.066, 2.075, 2.084], "mean_distance_from_an_empty_site_of_O_to_its_neighbours_Å": [1.688, 1.714, 1.741, 1.769, 1.799]}, "(+1/-1)_between_different_centres_above_the_valence_band_eV": [3.06, 3.114, 3.166, 3.175, 3.163]}, "uniaxial_stress_along_[1 0 0]": {"strain_%": [-1.0, 0.0, 1.0], "stress_GPa": [-1.6, 0.0, 1.59], "volume_change_per_unit_strain": 0.39, "band_gap_eV": [4.221, 4.19, 4.157], "charge_+1": {"change_in_formation_energy_meV": [-31, 0, 29], "the_same_at_the_conduction_band_meV": [0, 0, -4], "mean_distance_from_Zn_to_its_3_nearest_O_Å": [1.846, 1.849, 1.852], "mean_distance_from_an_empty_site_of_O_to_its_neighbours_Å": [2.303, 2.299, 2.296]}, "charge_-1": {"change_in_formation_energy_meV": [39, 0, -48], "mean_distance_from_Zn_to_its_5_nearest_O_Å": [2.069, 2.066, 2.063], "mean_distance_from_an_empty_site_of_O_to_its_neighbours_Å": [1.723, 1.741, 1.76]}, "(+1/-1)_between_different_centres_above_the_valence_band_eV": [3.201, 3.166, 3.128]}}, "run_times": ["HSE06 relaxation and search for lower states of the perfect supercell, in the DFT code (170 atoms): 29 s on one H200.", "HSE06 relaxation and search for lower states, in the DFT code, 2 runs (169 atoms): 29 to 30 s each on one H100.", "HSE06 relaxations and searches for lower states under strain of the perfect supercell, in the DFT code, 2 runs (170 atoms): 53 to 57 s each on one H200.", "HSE06 relaxations and searches for lower states under strain of the perfect supercell, in the DFT code (170 atoms): 91 s on one H100.", "HSE06 relaxations and searches for lower states under strain, in the DFT code, 2 runs (169 atoms): 184 to 258 s each on one H100.", "DD-r²SCAN relaxation and search for lower states of the perfect supercell, in the DFT code (170 atoms): 42 s on one H200.", "DD-r²SCAN relaxation and search for lower states, in the DFT code, 2 runs (169 atoms): 40 to 41 s each on one H100.", "r²SCAN relaxation and search for lower states of the perfect supercell, in the DFT code (170 atoms): 139 s on 8 vCPUs (AMD EPYC).", "r²SCAN relaxation and search for lower states, in the DFT code, 2 runs (169 atoms): 207 to 220 s each on 8 vCPUs (AMD EPYC 9755)."]}